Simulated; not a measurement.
{"subject": "Diffusion of Mg along the Σ11 (113)[1-10] symmetric tilt boundary of Al (fcc)", "series": ["Solutes and the host's own atoms diffusing along the Σ11 (113)[1-10] symmetric tilt boundary of Al (fcc), in which the moving element changes", "Diffusion of Mg along grain boundaries of Al (fcc), in which the boundary changes", "Diffusion of Mg along the Σ11 (113)[1-10] symmetric tilt boundary of metals, in which the host changes"], "method": "Plane-wave PAW r²SCAN, at a cutoff of 300 eV, with no spin–orbit coupling, zero-point energy, tunnelling or entropy. The periodic cell has 154 sites and one defect, 9.4 Å from its images. Its size is fixed, as are the atoms at its second boundary, 13.4 Å away. The perfect crystal's cell has 108 sites, and meshes that are about as dense. A learned potential proposed the defect's forms and the hops between them, some of several atoms at once, within about 4.5 Å of the boundary. An optimiser of ours then relaxed on r²SCAN's forces the forms that might be lowest, and the forms and saddles of the lowest routes, aiming at 0.03 eV/Å, on 4 k-points and with a Gaussian smearing of 0.25 eV. Those runs had no spin. It passed by those of the host's hops that the potential, corrected by the case's DFT results, put about 0.3 eV or more under their route's top. Hops in which atoms pass from site to site in a ring round the cell were left out. Each relaxed hop was traced from end to end, in steps that move no atom by more than about 1 Å, so a short one may have no points but its ends and its top. No frequencies were calculated. Each energy is a single point on 24 k-points, with a search for lower electronic states, extrapolated from a smearing of 0.15 eV. There the program solves a few k-points and interpolates to the rest, and the search's trials take a coarser mesh. The other methods are such single points on r²SCAN's deciding structures, on 24 k-points, scaled to their own volume of Al: PBEsol (300 eV, lengths × 1.0048) and RPBE (300 eV, lengths × 1.0177). Lengths, charges and moments are r²SCAN's. A route is a chain of hops that carries Mg on without end, at least partly along the named direction, and its migration barrier is its highest point over that defect's lowest form. A guest and its vacancy or extra atom travel together, within about half the cell's width, so routes on which they part are left out. Each activation energy counts from the lowest state in its own cell, so where the boundary binds the mover it can have a higher one than the crystal and still carry more. An activation energy adds the cost of forming that defect from the lowest state of Mg in the same cell, with the host's atoms taken from or given to the perfect crystal.", "known_errors": "In random cases without a gap, a second search, twice as hard and on another potential, changed the easiest direction's value by 0.03 eV on average (2% of the mean value), and by over 0.1 eV in 4 of 32, and the other direction's by 0.02 eV on average (1% of the mean value), and by over 0.1 eV in 3 of 32. In tests, mostly of metals' grain boundaries, a new search in a cell of about twice the area changed the easiest direction's value by 0.15 eV on average (8% of the mean value), and by over 0.1 eV in 7 of 12, and the other direction's by 0.13 eV on average (6% of the mean value), and by over 0.1 eV in 3 of 11. One ordered boundary or interface at 0 K isn't a real one, which is more disordered and has many routes.", "lab_check": "This sort missed its lab check, of activation energies in metals. Differences between guests in one metal were off by 0.41 eV, or 148% of their measured size. Differences between metals' self-diffusion were off by 0.50 eV, or 54% of their measured size. Most guests' measurements are of the triple product, which includes segregation, and were compared with the route's top over the guest in the perfect crystal. The median of three of our higher-energy boundaries stood for a polycrystal. Each was taken in its easiest direction, though a real polycrystal needs the harder ones too.", "clean_boundary": {"method": "r²SCAN", "crystal": "fcc", "sigma": 11, "disorientation_deg": 50.48, "energy_J_m2": 0.238, "excess_volume_A": 0.19, "work_of_separation_J_m2": 1.95, "roomiest_hole_radius_A": 2.15, "roomiest_hole_radius_in_the_bulk_A": 2.0, "repeat_in_coincidence_cells": 1, "found_by": "A search of 2,033 trials on interatomic potentials, ranked by the learned PET-MAD, varied the grains' slide, the boundary's number of atoms and its repeat, at the crystal's composition. r²SCAN relaxed the lowest candidates, and this is the lowest of those that ended soundly, or the simplest that ties with it."}, "in_the_perfect_crystal": [{"defect": "Mg on a site", "searched": {"PET-MAD": {"starts": 5, "forms": 1}, "r²SCAN": {"forms": 1}}, "forms": [{"form": "A", "Mg": {"neighbours_A": {"Al": [2.85, 2.85, 2.85, 2.85, 2.85, 2.86, 2.86, 2.86, 2.86, 2.86, 2.86, 2.86]}, "next_atom_beyond_those_A": 3.99, "Voronoi_volume_A3": 16.5, "from_the_nearest_Al_site_A": 0.0}, "over_the_lowest_form_eV": {"r²SCAN": 0.0}}], "lowest_form_over_the_lowest_state_of_Mg_here_eV": {"r²SCAN": 0.0, "PBEsol": 0.0, "RPBE": 0.0}}, {"defect": "Mg in place of Al, with one Al vacancy", "searched": {"PET-MAD": {"starts": 20, "forms": 7, "paths": 21}, "r²SCAN": {"forms": 7, "paths": 2, "further_tops_looked_at": 7}}, "forms": [{"form": "A", "Mg": {"neighbours_A": {"Al": [2.85, 2.85, 2.85, 2.85, 2.86, 2.86, 2.86, 2.86, 2.86, 2.86, 2.87, 2.89]}, "next_atom_beyond_those_A": 3.98, "Voronoi_volume_A3": 16.5, "from_the_nearest_Al_site_A": 0.02}, "emptiest_Al_site_before_it_was_emptied": {"neighbours_A": {"Al": [2.82, 2.82, 2.82, 2.82, 2.82, 2.82, 2.82, 2.82, 2.82, 2.82, 2.82, 2.82]}, "next_atom_beyond_those_A": 3.99, "Voronoi_volume_A3": 15.9}, "nearest_atom_to_that_site_now_A": 2.74, "Mg_to_that_A": 5.63, "over_the_lowest_form_eV": {"r²SCAN": 0.0}}, {"form": "B", "Mg": {"neighbours_A": {"Al": [2.85, 2.85, 2.85, 2.85, 2.85, 2.86, 2.86, 2.86, 2.86, 2.86, 2.86, 2.86]}, "next_atom_beyond_those_A": 3.98, "Voronoi_volume_A3": 16.5, "from_the_nearest_Al_site_A": 0.01}, "emptiest_Al_site_before_it_was_emptied": {"neighbours_A": {"Al": [2.82, 2.82, 2.82, 2.82, 2.82, 2.82, 2.82, 2.82, 2.82, 2.82, 2.82, 2.82]}, "next_atom_beyond_those_A": 3.99, "Voronoi_volume_A3": 15.9}, "nearest_atom_to_that_site_now_A": 2.78, "Mg_to_that_A": 3.99, "over_the_lowest_form_eV": {"r²SCAN": 0.01}}, {"form": "C", "Mg": {"neighbours_A": {"Al": [2.81, 2.81, 2.82, 2.82, 2.84, 2.85, 2.9, 2.9, 2.9, 2.91, 2.94]}, "next_atom_beyond_those_A": 3.84, "Voronoi_volume_A3": 18.0, "from_the_nearest_Al_site_A": 0.12}, "emptiest_Al_site_before_it_was_emptied": {"neighbours_A": {"Al": [2.82, 2.82, 2.82, 2.82, 2.82, 2.82, 2.82, 2.82, 2.82, 2.82, 2.82, 2.82]}, "next_atom_beyond_those_A": 3.99, "Voronoi_volume_A3": 15.9}, "nearest_atom_to_that_site_now_A": 2.7, "Mg_to_that_A": 2.7, "over_the_lowest_form_eV": {"r²SCAN": 0.02}}, {"form": "D", "Mg": {"neighbours_A": {"Al": [2.85, 2.85, 2.85, 2.86, 2.86, 2.86, 2.86, 2.86, 2.86, 2.86, 2.86, 2.86]}, "next_atom_beyond_those_A": 3.99, "Voronoi_volume_A3": 16.5, "from_the_nearest_Al_site_A": 0.0}, "emptiest_Al_site_before_it_was_emptied": {"neighbours_A": {"Al": [2.82, 2.82, 2.82, 2.82, 2.82, 2.82, 2.82, 2.82, 2.82, 2.82, 2.82, 2.82]}, "next_atom_beyond_those_A": 3.99, "Voronoi_volume_A3": 15.9}, "nearest_atom_to_that_site_now_A": 2.78, "Mg_to_that_A": 6.31, "over_the_lowest_form_eV": {"r²SCAN": 0.04}}], "lowest_form_over_the_lowest_state_of_Mg_here_eV": {"r²SCAN": 0.72, "PBEsol": 0.75, "RPBE": 0.63}, "main_hops": [{"hop": 1, "between_forms": ["C", "C"], "atoms_that_move_A": [["Mg", 2.58]], "Mg_at_the_top": {"neighbours_A": {"Al": [2.65, 2.66, 2.66, 2.66, 3.09, 3.09, 3.09, 3.09]}, "next_atom_beyond_those_A": 3.68, "Voronoi_volume_A3": 20.6}, "top_over_its_two_ends_eV": {"r²SCAN": [0.61, 0.61]}, "top_over_the_lowest_form_eV": {"r²SCAN": 0.63}}, {"hop": 2, "between_forms": ["C", "B"], "atoms_that_move_A": [["Al", 2.71]], "Al_at_the_top": {"neighbours_A": {"Al": [2.58, 2.58, 2.6, 2.6, 3.02, 3.05, 3.1], "Mg": [3.04]}, "next_atom_beyond_those_A": 3.67, "Voronoi_volume_A3": 20.0}, "top_over_its_two_ends_eV": {"r²SCAN": [0.7, 0.71]}, "top_over_the_lowest_form_eV": {"r²SCAN": 0.72}}], "lowest_route_in_any_direction": {"hops_in_a_repeat": 7, "repeat_A": 2.83, "highest_hop": 2, "migration_barrier_eV": {"r²SCAN": 0.72, "PBEsol": 0.58, "RPBE": 0.55}}}, {"defect": "Mg as an interstitial, or on a site beside an interstitial Al atom", "not_calculated": "The learned potential put this defect's forms, and any routes that it found, over 1 eV above another's."}], "at_the_boundary": [{"defect": "Mg on a site", "searched": {"PET-MAD": {"starts": 20, "forms": 4}, "r²SCAN": {"forms": 2}}, "forms": [{"form": "A", "Mg": {"height_A": 0.0, "neighbours_A": {"Al": [2.88, 2.88, 2.89, 2.89, 2.9, 2.9, 2.9, 2.9, 2.93, 2.93, 2.93, 2.95]}, "next_atom_beyond_those_A": 3.99, "Voronoi_volume_A3": 17.6, "from_the_nearest_Al_site_A": 0.03}, "over_the_lowest_form_eV": {"r²SCAN": 0.0}}], "lowest_form_over_the_lowest_state_of_Mg_here_eV": {"r²SCAN": 0.0, "PBEsol": 0.0, "RPBE": 0.0}}, {"defect": "Mg in place of Al, with one Al vacancy", "searched": {"PET-MAD": {"starts": 103, "forms": 78, "paths": 274}, "r²SCAN": {"forms": 12, "paths": 11, "further_tops_looked_at": 10}}, "forms": [{"form": "A", "Mg": {"height_A": 0.81, "neighbours_A": {"Al": [2.81, 2.85, 2.85, 2.91, 2.91, 2.97, 2.97, 3.06, 3.2, 3.2, 3.45, 3.48]}, "next_atom_beyond_those_A": 3.81, "Voronoi_volume_A3": 21.0, "from_the_nearest_Al_site_A": 0.53}, "emptiest_Al_site_before_it_was_emptied": {"height_A": 1.34, "neighbours_A": {"Al": [2.67, 2.79, 2.8, 2.8, 2.8, 2.8, 2.82, 2.82, 2.87, 2.9, 2.9]}, "next_atom_beyond_those_A": 3.89, "Voronoi_volume_A3": 16.5}, "nearest_atom_to_that_site_now_A": 2.14, "Mg_to_that_A": 2.14, "over_the_lowest_form_eV": {"r²SCAN": 0.0}}, {"form": "B", "Mg": {"height_A": 0.04, "neighbours_A": {"Al": [2.85, 2.86, 2.88, 2.89, 2.9, 2.9, 2.9, 2.91, 2.92, 2.92, 2.93]}, "next_atom_beyond_those_A": 3.99, "Voronoi_volume_A3": 18.5, "from_the_nearest_Al_site_A": 0.05}, "emptiest_Al_site_before_it_was_emptied": {"height_A": 1.34, "neighbours_A": {"Al": [2.67, 2.79, 2.8, 2.8, 2.8, 2.8, 2.82, 2.82, 2.87, 2.9, 2.9]}, "next_atom_beyond_those_A": 3.89, "Voronoi_volume_A3": 16.5}, "nearest_atom_to_that_site_now_A": 2.56, "Mg_to_that_A": 2.85, "over_the_lowest_form_eV": {"r²SCAN": 0.2}}, {"form": "C", "Mg": {"height_A": 1.27, "neighbours_A": {"Al": [2.7, 2.79, 2.79, 2.85, 2.87, 2.9, 2.95, 2.96, 3.0, 3.05]}, "next_atom_beyond_those_A": 3.5, "Voronoi_volume_A3": 19.1, "from_the_nearest_Al_site_A": 0.26}, "emptiest_Al_site_before_it_was_emptied": {"height_A": 1.34, "neighbours_A": {"Al": [2.67, 2.79, 2.8, 2.8, 2.8, 2.8, 2.82, 2.82, 2.87, 2.9, 2.9]}, "next_atom_beyond_those_A": 3.89, "Voronoi_volume_A3": 16.5}, "nearest_atom_to_that_site_now_A": 2.49, "Mg_to_that_A": 2.58, "over_the_lowest_form_eV": {"r²SCAN": 0.27}}, {"form": "D", "Mg": {"height_A": 1.27, "neighbours_A": {"Al": [2.7, 2.84, 2.84, 2.85, 2.86, 2.86, 2.87, 2.89, 2.9, 2.9, 2.92]}, "next_atom_beyond_those_A": 3.73, "Voronoi_volume_A3": 17.2, "from_the_nearest_Al_site_A": 0.08}, "emptiest_Al_site_before_it_was_emptied": {"height_A": 1.34, "neighbours_A": {"Al": [2.67, 2.79, 2.8, 2.8, 2.8, 2.8, 2.82, 2.82, 2.87, 2.9, 2.9]}, "next_atom_beyond_those_A": 3.89, "Voronoi_volume_A3": 16.5}, "nearest_atom_to_that_site_now_A": 2.51, "Mg_to_that_A": 3.87, "over_the_lowest_form_eV": {"r²SCAN": 0.35}}, {"form": "E", "Mg": {"height_A": 1.22, "neighbours_A": {"Al": [2.7, 2.82, 2.84, 2.85, 2.87, 2.89, 2.93, 2.94, 2.94, 2.97]}, "next_atom_beyond_those_A": 3.57, "Voronoi_volume_A3": 19.1, "from_the_nearest_Al_site_A": 0.2, "Bader_charge_e": 1.51}, "emptiest_Al_site_before_it_was_emptied": {"height_A": 0.0, "neighbours_A": {"Al": [2.82, 2.82, 2.87, 2.87, 2.87, 2.87, 2.87, 2.87, 2.9, 2.9, 2.9, 2.9]}, "next_atom_beyond_those_A": 4.03, "Voronoi_volume_A3": 17.0}, "nearest_atom_to_that_site_now_A": 2.72, "Mg_to_that_A": 2.72, "over_the_lowest_form_eV": {"r²SCAN": 0.43}}, {"form": "F", "Mg": {"height_A": 1.28, "neighbours_A": {"Al": [2.72, 2.84, 2.84, 2.84, 2.86, 2.87, 2.88, 2.9, 2.9, 2.9, 2.94]}, "next_atom_beyond_those_A": 3.81, "Voronoi_volume_A3": 17.4, "from_the_nearest_Al_site_A": 0.06}, "emptiest_Al_site_before_it_was_emptied": {"height_A": 0.0, "neighbours_A": {"Al": [2.82, 2.82, 2.87, 2.87, 2.87, 2.87, 2.87, 2.87, 2.9, 2.9, 2.9, 2.9]}, "next_atom_beyond_those_A": 4.03, "Voronoi_volume_A3": 17.0}, "nearest_atom_to_that_site_now_A": 2.74, "Mg_to_that_A": 4.93, "over_the_lowest_form_eV": {"r²SCAN": 0.48}}], "lowest_form_over_the_lowest_state_of_Mg_here_eV": {"r²SCAN": 0.48, "PBEsol": 0.52, "RPBE": 0.43}, "main_hops": [{"hop": 1, "between_forms": ["C", "C"], "atoms_that_move_A": [["Mg", 2.32]], "Mg_at_the_top": {"height_A": 1.13, "neighbours_A": {"Al": [2.68, 2.73, 2.73, 2.82, 2.83, 3.04, 3.05, 3.13, 3.13]}, "next_atom_beyond_those_A": 3.72, "Voronoi_volume_A3": 20.5}, "top_over_its_two_ends_eV": {"r²SCAN": [0.15, 0.15]}, "top_over_the_lowest_form_eV": {"r²SCAN": 0.42}}, {"hop": 2, "between_forms": ["A", "D"], "atoms_that_move_A": [["Al", 2.65]], "Al_at_the_top": {"height_A": 1.2, "neighbours_A": {"Al": [2.61, 2.64, 2.72, 2.92, 2.92, 2.98, 3.18], "Mg": [2.7]}, "next_atom_beyond_those_A": 3.33, "Voronoi_volume_A3": 19.5}, "top_over_its_two_ends_eV": {"r²SCAN": [0.56, 0.21]}, "top_over_the_lowest_form_eV": {"r²SCAN": 0.56}}, {"hop": 3, "between_forms": ["C", "D"], "atoms_that_move_A": [["Al", 2.33]], "Al_at_the_top": {"height_A": 0.04, "neighbours_A": {"Al": [2.64, 2.71, 2.76, 2.94, 3.01, 3.14], "Mg": [3.08]}, "next_atom_beyond_those_A": 3.36, "Voronoi_volume_A3": 21.2}, "top_over_its_two_ends_eV": {"r²SCAN": [0.37, 0.29]}, "top_over_the_lowest_form_eV": {"r²SCAN": 0.64}}, {"hop": 4, "between_forms": ["E", "B"], "atoms_that_move_A": [["Mg", 2.67]], "Mg_at_the_top": {"height_A": 0.74, "neighbours_A": {"Al": [2.65, 2.67, 2.67, 2.8, 2.9, 3.0, 3.04]}, "next_atom_beyond_those_A": 3.53, "Voronoi_volume_A3": 21.4, "Bader_charge_e": 1.49}, "top_over_its_two_ends_eV": {"r²SCAN": [0.46, 0.69]}, "top_over_the_lowest_form_eV": {"r²SCAN": 0.89}}, {"hop": 5, "between_forms": ["C", "one that isn't listed"], "atoms_that_move_A": [["Al", 2.85]], "Al_at_the_top": {"height_A": 0.64, "neighbours_A": {"Al": [2.52, 2.57, 2.75, 2.79, 2.84]}, "next_atom_beyond_those_A": 3.17, "Voronoi_volume_A3": 20.9, "Bader_charge_e": -0.37}, "top_over_the_lowest_form_eV": {"r²SCAN": 0.97}}, {"hop": 6, "between_forms": ["C", "F"], "atoms_that_move_A": [["Al", 2.87]], "Al_at_the_top": {"height_A": 0.76, "neighbours_A": {"Al": [2.57, 2.58, 2.6, 2.76, 2.84, 2.96, 2.98]}, "next_atom_beyond_those_A": 3.53, "Voronoi_volume_A3": 20.3}, "top_over_its_two_ends_eV": {"r²SCAN": [0.75, 0.54]}, "top_over_the_lowest_form_eV": {"r²SCAN": 1.02}}], "lowest_route_along_[1-10]": {"hops_in_a_repeat": 5, "repeat_A": {"[1-10]": 2.82, "[33-2]": 0.0}, "highest_hop": 3, "migration_barrier_eV": {"r²SCAN": 0.64, "PBEsol": 0.49, "RPBE": 0.49}}, "lowest_route_along_[33-2]": {"hops_in_a_repeat": 10, "repeat_A": {"[1-10]": 1.41, "[33-2]": 4.68}, "highest_hop": 6, "migration_barrier_eV": {"r²SCAN": 1.02, "PBEsol": 0.89, "RPBE": 0.84}}}, {"defect": "Mg as an interstitial, or on a site beside an interstitial Al atom", "not_calculated": "The learned potential put this defect's forms, and any routes that it found, over 1 eV above another's."}], "result": {"in the perfect crystal": {"carried_in_r²SCAN_by": "Mg in place of Al, with one Al vacancy", "activation_energy_eV": {"r²SCAN": 1.44, "PBEsol": 1.33, "RPBE": 1.18}}, "along [1-10]": {"carried_in_r²SCAN_by": "Mg in place of Al, with one Al vacancy", "activation_energy_eV": {"r²SCAN": 1.12, "PBEsol": 1.01, "RPBE": 0.92}}, "along [33-2]": {"carried_in_r²SCAN_by": "Mg in place of Al, with one Al vacancy", "activation_energy_eV": {"r²SCAN": 1.51, "PBEsol": 1.41, "RPBE": 1.27}}, "segregation_energy_eV_negative_if_bound": {"r²SCAN": -0.14, "PBEsol": -0.13, "RPBE": -0.13}, "easiest_top_over_the_lowest_state_in_the_perfect_crystal_eV": {"r²SCAN": 0.98, "PBEsol": 0.88, "RPBE": 0.79}, "easiest_direction_less_the_perfect_crystal_eV": {"r²SCAN": -0.32, "PBEsol": -0.32, "RPBE": -0.27}, "agreement": "The methods agree on the sign. In r²SCAN, PBEsol and RPBE the activation energy is lower along the boundary. They span 0.05 eV, or 16% of the largest.", "with_the_segregation_energy_counted": {"about": "That difference plus the segregation energy is the change in the activation energy of the flux of Mg, while it's dilute and in equilibrium with the perfect crystal. A strongly bound one soon fills its sites, and then gains less.", "easiest_direction_less_the_perfect_crystal_eV": {"r²SCAN": -0.46, "PBEsol": -0.45, "RPBE": -0.39}, "agreement": "The methods agree on the sign. In r²SCAN, PBEsol and RPBE that flux has a lower activation energy along the boundary. They span 0.07 eV, or 15% of the largest."}, "log10_rates": {"about": "The common logarithm of (kT/h) exp(−E/kT), per second, with that activation energy as E. The prefactor is assumed, and entropies and correlation are left out, so it may be off by a few powers of ten.", "at_100_C": {"easiest direction": {"r²SCAN": -2.2, "PBEsol": -0.8, "RPBE": 0.5, "spread": 2.7}, "perfect crystal": {"r²SCAN": -6.6, "PBEsol": -5.1, "RPBE": -3.0, "spread": 3.6}}, "at_400_C": {"easiest direction": {"r²SCAN": 4.8, "PBEsol": 5.6, "RPBE": 6.3, "spread": 1.5}, "perfect crystal": {"r²SCAN": 2.4, "PBEsol": 3.2, "RPBE": 4.3, "spread": 1.9}}}}, "structures": {"of": "Mg in place of Al, with one Al vacancy, at the boundary, relaxed in r²SCAN", "cell_A": [[9.8863, 4.6841, 0.0], [0.0, 9.3683, 0.0], [0.0, 0.0, 26.8784]], "boundary_at_z_A": 13.44, "symbols": "Al Al Al Al Al Al Al Al Al Al Al Al Al Al Al Al Al Al Al Al Al Al Al Al Al Al Al Al Al Al Al Al Al Al Al Al Al Al Al Al Al Al Al Al Al Al Al Al Al Al Al Al Al Al Al Al Al Al Al Al Al Al Al Al Al Al Al Al Al Al Al Al Al Al Al Al Al Al Al Al Al Al Al Al Al Al Al Al Al Al Al Al Al Al Al Al Al Al Al Al Al Al Al Al Al Al Al Al Al Al Al Al Al Al Al Al Al Al Al Al Al Al Al Al Al Al Al Al Al Al Al Al Al Al Al Al Al Al Al Al Al Al Al Al Al Al Al Al Al Al Al Al Mg", "lowest_form_A": [[2.12, 2.37, 0.0], [0.71, 0.22, 1.34], [0.71, 0.22, 25.54], [3.53, 7.05, 0.0], [2.12, 4.9, 1.34], [2.12, 4.9, 25.54], [4.94, 11.73, 0.0], [3.53, 9.59, 1.34], [3.53, 9.59, 25.54], [6.36, 7.05, 0.0], [4.94, 4.9, 1.34], [4.94, 4.9, 25.54], [7.77, 11.73, 0.0], [6.36, 9.59, 1.34], [6.36, 9.59, 25.54], [9.18, 7.05, 0.0], [7.77, 4.9, 1.34], [7.77, 4.9, 25.54], [10.59, 11.73, 0.0], [9.18, 9.59, 1.34], [9.18, 9.59, 25.54], [3.53, 2.77, 2.47], [2.12, 0.65, 3.72], [2.12, 3.19, 4.91], [0.71, 1.06, 6.13], [3.53, 3.62, 7.34], [2.12, 1.49, 8.56], [2.14, 4.04, 9.8], [0.69, 1.91, 10.97], [2.08, 2.22, 13.46], [0.7, 1.92, 15.91], [2.15, 4.05, 17.11], [2.13, 1.49, 18.31], [3.54, 3.62, 19.55], [0.71, 1.07, 20.74], [2.12, 3.2, 21.97], [2.12, 0.64, 23.16], [3.54, 2.77, 24.41], [4.94, 7.45, 2.47], [3.53, 5.33, 3.72], [3.53, 7.88, 4.9], [2.12, 5.75, 6.14], [4.94, 8.3, 7.32], [3.53, 6.17, 8.56], [3.53, 8.72, 9.74], [2.13, 6.59, 11.0], [4.96, 9.16, 12.09], [3.54, 7.22, 13.46], [4.99, 9.17, 14.8], [2.16, 6.56, 15.86], [3.55, 8.74, 17.14], [3.54, 6.18, 18.32], [4.95, 8.3, 19.55], [2.13, 5.75, 20.74], [3.54, 7.87, 21.97], [3.53, 5.33, 23.16], [4.94, 7.45, 24.41], [6.35, 12.14, 2.47], [4.94, 10.02, 3.72], [4.94, 12.56, 4.91], [3.53, 10.44, 6.14], [6.35, 12.99, 7.33], [4.94, 10.86, 8.56], [4.93, 13.42, 9.79], [3.53, 11.31, 11.0], [6.39, 13.81, 12.11], [4.99, 11.6, 13.46], [6.29, 13.81, 14.75], [3.54, 11.35, 15.87], [4.93, 13.42, 17.1], [4.96, 10.86, 18.32], [6.36, 12.98, 19.54], [3.54, 10.43, 20.74], [4.95, 12.56, 21.97], [4.95, 10.01, 23.15], [6.36, 12.14, 24.41], [7.77, 7.45, 2.47], [6.36, 5.33, 3.72], [6.36, 7.88, 4.9], [4.94, 5.75, 6.14], [7.76, 8.3, 7.31], [6.35, 6.16, 8.55], [6.35, 8.71, 9.72], [4.93, 6.58, 11.0], [7.76, 9.14, 12.1], [6.35, 6.99, 13.44], [7.82, 9.14, 14.77], [4.93, 6.57, 15.86], [6.37, 8.71, 17.14], [6.36, 6.17, 18.32], [7.78, 8.3, 19.55], [4.95, 5.75, 20.74], [6.36, 7.88, 21.97], [6.36, 5.33, 23.15], [7.77, 7.45, 24.41], [9.18, 12.14, 2.47], [7.77, 10.01, 3.72], [7.77, 12.56, 4.9], [6.35, 10.44, 6.13], [9.18, 12.98, 7.31], [7.77, 10.85, 8.54], [7.78, 13.4, 9.71], [6.37, 11.28, 10.97], [9.18, 13.82, 12.1], [7.8, 11.68, 13.44], [9.16, 13.83, 14.76], [6.38, 11.29, 15.9], [7.78, 13.41, 17.14], [7.78, 10.85, 18.33], [9.19, 12.98, 19.56], [6.36, 10.43, 20.74], [7.77, 12.56, 21.97], [7.77, 10.01, 23.15], [9.18, 12.13, 24.41], [10.59, 7.45, 2.47], [9.18, 5.33, 3.72], [9.18, 7.88, 4.9], [7.77, 5.75, 6.13], [10.6, 8.3, 7.33], [9.18, 6.16, 8.54], [9.17, 8.72, 9.72], [7.76, 6.59, 10.97], [10.55, 9.12, 12.11], [9.16, 6.99, 13.43], [10.7, 9.13, 14.75], [7.77, 6.59, 15.89], [9.19, 8.72, 17.14], [9.19, 6.17, 18.33], [10.61, 8.3, 19.54], [7.77, 5.75, 20.74], [9.18, 7.88, 21.97], [9.18, 5.33, 23.15], [10.59, 7.45, 24.41], [12.0, 12.14, 2.47], [10.59, 10.01, 3.72], [10.59, 12.56, 4.9], [9.18, 10.43, 6.13], [12.0, 12.99, 7.32], [10.6, 10.85, 8.55], [10.6, 13.4, 9.72], [9.19, 11.28, 10.97], [11.99, 13.84, 12.1], [10.62, 11.67, 13.44], [12.0, 13.85, 14.8], [9.21, 11.27, 15.89], [10.61, 13.39, 17.14], [10.61, 10.86, 18.32], [12.02, 12.98, 19.55], [9.19, 10.43, 20.74], [10.6, 12.56, 21.97], [10.59, 10.01, 23.15], [12.01, 12.13, 24.41], [3.53, 4.53, 12.63]], "top_of_the_easiest_route_A": [[2.12, 2.37, 0.0], [0.71, 0.22, 1.34], [0.71, 0.22, 25.54], [3.53, 7.05, 0.0], [2.12, 4.9, 1.34], [2.12, 4.9, 25.54], [4.94, 11.73, 0.0], [3.53, 9.59, 1.34], [3.53, 9.59, 25.54], [6.36, 7.05, 0.0], [4.94, 4.9, 1.34], [4.94, 4.9, 25.54], [7.77, 11.73, 0.0], [6.36, 9.59, 1.34], [6.36, 9.59, 25.54], [9.18, 7.05, 0.0], [7.77, 4.9, 1.34], [7.77, 4.9, 25.54], [10.59, 11.73, 0.0], [9.18, 9.59, 1.34], [9.18, 9.59, 25.54], [3.53, 2.77, 2.47], [2.11, 0.65, 3.72], [2.11, 3.2, 4.9], [0.7, 1.06, 6.13], [3.53, 3.62, 7.32], [2.1, 1.48, 8.54], [2.1, 4.03, 9.72], [0.68, 1.9, 10.98], [2.12, 2.29, 13.45], [3.67, 4.44, 14.86], [0.72, 1.91, 15.89], [2.14, 4.03, 17.16], [2.14, 1.49, 18.34], [3.56, 3.62, 19.55], [0.72, 1.06, 20.75], [2.13, 3.19, 21.98], [2.12, 0.64, 23.16], [3.53, 2.77, 24.41], [4.94, 7.46, 2.47], [3.53, 5.33, 3.72], [3.52, 7.88, 4.9], [2.11, 5.75, 6.13], [4.93, 8.3, 7.31], [3.52, 6.17, 8.54], [3.52, 8.71, 9.72], [2.11, 6.61, 10.97], [4.92, 9.17, 12.1], [3.54, 7.06, 13.46], [4.96, 9.16, 14.8], [2.16, 6.59, 15.91], [3.57, 8.71, 17.16], [3.56, 6.17, 18.34], [4.97, 8.3, 19.56], [2.13, 5.75, 20.75], [3.54, 7.88, 21.98], [3.54, 5.33, 23.16], [4.95, 7.45, 24.41], [6.35, 12.14, 2.47], [4.93, 10.02, 3.72], [4.94, 12.56, 4.9], [3.52, 10.44, 6.13], [6.35, 12.99, 7.31], [4.94, 10.85, 8.55], [4.96, 13.42, 9.71], [3.51, 11.26, 10.95], [4.95, 11.59, 13.47], [6.45, 13.9, 13.4], [3.55, 11.27, 15.93], [5.01, 13.41, 17.16], [4.97, 10.85, 18.33], [6.38, 12.98, 19.57], [3.55, 10.43, 20.75], [4.95, 12.56, 21.98], [4.95, 10.01, 23.16], [6.36, 12.14, 24.41], [7.77, 7.45, 2.46], [6.35, 5.33, 3.72], [6.35, 7.88, 4.9], [4.94, 5.76, 6.12], [7.76, 8.31, 7.32], [6.35, 6.18, 8.55], [6.34, 8.75, 9.73], [4.97, 6.62, 10.98], [7.76, 9.15, 12.09], [6.36, 7.17, 13.44], [7.83, 9.14, 14.78], [5.0, 6.58, 15.89], [6.39, 8.74, 17.14], [6.38, 6.18, 18.33], [7.79, 8.3, 19.56], [4.96, 5.75, 20.75], [6.37, 7.87, 21.98], [6.36, 5.33, 23.16], [7.77, 7.45, 24.41], [9.18, 12.14, 2.47], [7.76, 10.02, 3.72], [7.76, 12.57, 4.9], [6.35, 10.44, 6.12], [9.16, 12.99, 7.33], [7.75, 10.86, 8.55], [7.74, 13.42, 9.75], [6.34, 11.38, 11.02], [9.09, 13.8, 12.11], [7.82, 11.57, 13.45], [9.14, 13.8, 14.76], [6.39, 11.35, 15.88], [7.78, 13.41, 17.12], [7.8, 10.85, 18.33], [9.2, 12.98, 19.55], [6.38, 10.43, 20.75], [7.78, 12.56, 21.98], [7.77, 10.01, 23.16], [9.19, 12.14, 24.41], [10.59, 7.45, 2.46], [9.18, 5.33, 3.72], [9.17, 7.88, 4.9], [7.76, 5.75, 6.13], [10.58, 8.3, 7.32], [9.16, 6.17, 8.55], [9.15, 8.7, 9.72], [7.72, 6.54, 11.02], [10.56, 9.14, 12.09], [9.18, 6.99, 13.43], [10.69, 9.14, 14.75], [7.76, 6.55, 15.86], [9.21, 8.71, 17.14], [9.2, 6.18, 18.33], [10.61, 8.3, 19.56], [7.78, 5.75, 20.75], [9.19, 7.88, 21.98], [9.18, 5.33, 23.16], [10.6, 7.45, 24.41], [12.0, 12.14, 2.47], [10.59, 10.02, 3.72], [10.59, 12.57, 4.9], [9.17, 10.44, 6.13], [11.99, 12.98, 7.31], [10.58, 10.85, 8.54], [10.58, 13.4, 9.73], [9.17, 11.28, 10.96], [11.96, 13.83, 12.1], [10.61, 11.68, 13.44], [12.01, 13.84, 14.78], [9.22, 11.27, 15.9], [10.62, 13.41, 17.15], [10.61, 10.85, 18.34], [12.02, 12.98, 19.56], [9.2, 10.43, 20.75], [10.6, 12.56, 21.98], [10.6, 10.01, 23.16], [12.01, 12.13, 24.41], [3.63, 4.45, 12.16]]}, "run_times": ["search for forms and paths on the learned potential PET-MAD, 13 runs (107 to 154 atoms): 3 to 4,137 s each on 8 vCPUs (AMD EPYC, Intel Xeon).", "search for forms and paths on the learned potential PET-MAD, 2 runs (153 to 155 atoms): 924 to 10,004 s each on 16 vCPUs (AMD EPYC, Intel Xeon).", "r²SCAN relaxations of forms, paths and saddles in the DFT code, 24 runs (107 to 154 atoms): 61 to 929 s each on 8 vCPUs (AMD EPYC, Intel Xeon).", "r²SCAN single point, with a search for lower electronic states, in the DFT code, 19 runs (107 to 154 atoms): 13 to 23 s each on one H100.", "PBEsol stresses of the perfect crystal, for its lattice, in the DFT code (1 atoms): 4 s on 16 vCPUs (AMD EPYC).", "PBEsol single point, with a search for lower electronic states, in the DFT code, 9 runs (107 to 154 atoms): 11 to 29 s each on one H100.", "RPBE stresses of the perfect crystal, for its lattice, in the DFT code (1 atoms): 4 s on 16 vCPUs (AMD EPYC).", "RPBE single point, with a search for lower electronic states, in the DFT code, 9 runs (107 to 154 atoms): 11 to 20 s each on one H100.", "r²SCAN single point, with a search for lower electronic states, in the DFT code, 2 runs (108 to 154 atoms): 56 to 111 s each on 16 vCPUs (AMD EPYC, Intel Xeon).", "PBEsol single point, with a search for lower electronic states, in the DFT code (154 atoms): 78 s on 16 vCPUs (AMD EPYC).", "RPBE single point, with a search for lower electronic states, in the DFT code (154 atoms): 84 s on 16 vCPUs (AMD EPYC).", "r²SCAN single point, with a search for lower electronic states, in the DFT code (108 atoms): 95 s on 8 vCPUs (AMD EPYC).", "PBEsol single point, with a search for lower electronic states, in the DFT code (108 atoms): 39 s on 8 vCPUs (AMD EPYC).", "RPBE single point, with a search for lower electronic states, in the DFT code (108 atoms): 50 s on 8 vCPUs (AMD EPYC)."]}